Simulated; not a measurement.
{"material": "Im-3m Li(110) on P2₁/c Ag₂SiS₃(001)", "family": "metals on semiconductors and insulators", "design": {"substrate": "Ag2SiS3", "film": "Li", "fit": 1}, "method": "Our DFT code. r²SCAN+rVV10 with PAW at 480 eV and a dipole correction, on two stoichiometric slabs that meet at one interface, in vacuum. A metal's slab is about 12 Å thick, and another's about 18 to 22 Å, or less in the densest crystals. The learned potential PET-MAD, with D3, thins the strained film, relaxes each slab's far face, and searches the placings of a few stored endings. It moves a magnetic metal, and some other magnets, only as a whole, and those thin as a usual metal does. For up to three pairs of endings, DFT then relaxes up to 6 Å on each side of the interface, with the rest of the film rigid, and the same atoms of each slab alone. The values are those of the pair with the highest work of separation less the cost of its two cuts, which is the potential's less what the bare slabs gain in DFT. Band edges are the unstrained bulk crystals' in HSE06, plus spin–orbit shifts from r²SCAN in VASP where an element is as heavy as Cu (in a magnet, only with Se, Br, Te or I). They are lined up by the atoms' potentials in each slab's middle, and followed to the interface along any field there. Where a metal's carriers enter r²SCAN's own bands, they are read just behind the relaxed atoms. The crystals were relaxed once beforehand in VASP's r²SCAN+rVV10, and PET-MAD ranked their faces.", "check_against_measurements": {"summary": "The barriers were compared with published measurements on 249 pairs, whatever face was measured and with a pair's two barriers related by its measured gap, and were 0.45 eV off for electrons and 0.53 for holes (root mean square), with the largest misses on wide gaps. Their differences between two substrates under one metal beat predicting none, though for electrons only narrowly without the gaps of over 5 eV, but those between two metals on one substrate didn't: they were 0.44 eV off against 0.38, though 70% of those measured at 0.2 eV or more had the right sign. The works were compared with those of 62 pairs, mostly from liquid drops on ceramics or glass and then raised by 28% (the median by which the solid metals' calculated surface energies exceed their liquids' measured surface tensions), and were 0.76 J/m² too high on average, most of all on nitrides, SiC and diamond, and their differences were worse than predicting none (1.04 against 0.54 J/m²). The dipole is unchecked. Where two metals' barriers were calculated to differ by 0.65 eV or more, the measured difference was typically a third of that, so a ranking of metals is the calculation's, and may not hold in real contacts. The 25 electron barriers that were calculated at 0.6 eV or less, with 1.5 eV or more for holes, were 0.5 eV too low on average. About a fifth of the library was added after this comparison: most of its magnets, ordered alloys and semimetals, every crystal of over 24 atoms, and those with Pr, Nd or a noble gas. Eleven electron barriers with those metals, seven of them Cr's, were then 0.77 eV off, or 0.43 without Cr on BN, which was 2.2 eV too low. Three more were stopped unfinished.", "properties": {"electron barrier": {"bar": "missed, with an error in a change of substrate of 0.63 eV, against a bar of 0.40 and 1.31 for predicting no change", "least_change_taken_as_resolved": "0.65 eV"}, "hole barrier": {"bar": "missed, with an error in a change of substrate of 0.80 eV, against a bar of 0.40 and 1.71 for predicting no change", "least_change_taken_as_resolved": "0.8 eV"}}, "failed": {"a barrier's change between two metals on one substrate": "an error of 0.44 eV, against a bar of 0.40 and 0.38 for predicting no change", "work of separation": "an error in a change of 1.04 J/m², against a bar of 0.45 and 0.54 for predicting no change"}}, "known_limit": "Against measurements of liquid metals on crystals with a gap, this method's works of separation did worse than predicting no change. They are those of ideal, clean faces, and can be many times the measured ones, above all on diamond, SiC and nitrides.", "no_result": "In the learned potential PET-MAD the two crystals' atoms mix at once, so the search found no abrupt interface.", "run_times": ["HSE06 band edges of a bulk crystal in our DFT code (24 atoms): 30 s on 60 vCPUs (AMD EPYC).", "r²SCAN+rVV10 potentials and edges of a bulk crystal in our DFT code (24 atoms): 13 s on 16 vCPUs (AMD EPYC)."]}